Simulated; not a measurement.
{"series": "Paramagnetic pairs with La on a site of Zr in zircon, ZrSiO₄, at the charge -1", "what_changes": "its partner (a small v is a vacancy)", "about": "These values are gathered from the members' own records, and the series may have further members that aren't given here. A pair of members is compared in the methods that have both. The methods disagree on it if two put it in opposite orders, each by more than any stated margin, and it's otherwise too close to tell if one is within that margin. Signs are counted likewise. A percentage is null where the mean size is within the margin. Agreement between methods doesn't show that they're right.", "quantities": [{"quantity": "the principal hyperfine coupling of ¹⁷O, for the shell and along the axis where it's largest in HSE06, in MHz", "methods_and_checks": ["These are calculated by DFT in VASP, in HSE06, a dielectric-dependent PBE0, r²SCAN and PBEsol, all at HSE06's static structure, with no spin–orbit coupling. Even in the hybrids, a small isotropic part can be off by tens of per cent or more for that reason, as each record's tests on radicals show. Each cell has one k-point. For the same spin density a coupling goes as 1/S. Against measured couplings, HSE06's median error in size was 7% for nuclei other than transition-metal guests' own, which passed our check, and 39% for those, which missed it: d³ and d⁵ ions were too small, and the d⁷ and d⁸ ions of Co, Ni and Cu too large."], "members": [{"member": "Al_Si, S = 1/2", "note": "a small coupling of Zr is rough; perhaps not the lowest state", "HSE06": -266.0, "DD-PBE0": -269.0, "r²SCAN": -280.0, "PBEsol": -188.0}, {"member": "F_O, S = 1/2", "note": "a small coupling of Zr is rough; the PAW file's error in its metal's a is large; never the lowest charge", "HSE06": 9.25, "DD-PBE0": 9.04, "r²SCAN": 4.44}, {"member": "H_i, S = 1/2", "note": "a small coupling of Zr is rough; the PAW file's error in its metal's a is large; never the lowest charge", "HSE06": 8.23, "DD-PBE0": 8.0, "r²SCAN": 3.16, "PBEsol": 7.07}, {"member": "La_Zr, S = 1/2", "note": "a small coupling of Zr is rough", "HSE06": -166.0, "DD-PBE0": -173.0, "r²SCAN": -132.0, "PBEsol": -89.5}, {"member": "P_Si, S = 1/2", "note": "a small coupling of Zr is rough; the PAW file's error in its metal's a is large; never the lowest charge", "HSE06": 8.65, "DD-PBE0": 8.43, "PBEsol": 6.7}, {"member": "Y_Zr, S = 1/2", "note": "a small coupling of Zr is rough", "HSE06": -180.0, "DD-PBE0": -182.0, "r²SCAN": -163.0, "PBEsol": -111.0}], "agreement": {"margin": 1.0, "all methods": {"on_each_member's_sign": {"agree": 6, "disagree": 0}, "on_each_pair's_order": {"agree": 13, "disagree": 0, "too_close_to_tell": 2}}, "DD-PBE0 against HSE06": {"on_each_member's_sign": {"agree": 6, "disagree": 0}, "on_each_pair's_order": {"agree": 13, "disagree": 0, "too_close_to_tell": 2}, "mean_difference": -2.11, "mean_absolute_difference_as_percent_of_the_mean_size": 2.0, "mean_absolute_difference_in_changes_between_members_as_percent_of_their_mean_size": 2.1}, "r²SCAN against HSE06": {"on_each_member's_sign": {"agree": 5, "disagree": 0}, "on_each_pair's_order": {"agree": 10, "disagree": 0}, "mean_difference": 5.42, "mean_absolute_difference_as_percent_of_the_mean_size": 11.9, "mean_absolute_difference_in_changes_between_members_as_percent_of_their_mean_size": 16.0}, "PBEsol against HSE06": {"on_each_member's_sign": {"agree": 5, "disagree": 0}, "on_each_pair's_order": {"agree": 9, "disagree": 0, "too_close_to_tell": 1}, "mean_difference": 44.1, "mean_absolute_difference_as_percent_of_the_mean_size": 36.0, "mean_absolute_difference_in_changes_between_members_as_percent_of_their_mean_size": 32.2}}}, {"quantity": "the principal hyperfine coupling of ²⁹Si, for the shell and along the axis where it's largest in HSE06, in MHz", "methods_and_checks": ["These are calculated by DFT in VASP, in HSE06, a dielectric-dependent PBE0, r²SCAN and PBEsol, all at HSE06's static structure, with no spin–orbit coupling. Even in the hybrids, a small isotropic part can be off by tens of per cent or more for that reason, as each record's tests on radicals show. Each cell has one k-point. For the same spin density a coupling goes as 1/S. Against measured couplings, HSE06's median error in size was 7% for nuclei other than transition-metal guests' own, which passed our check, and 39% for those, which missed it: d³ and d⁵ ions were too small, and the d⁷ and d⁸ ions of Co, Ni and Cu too large."], "members": [{"member": "Al_Si, S = 1/2", "note": "a small coupling of Zr is rough; perhaps not the lowest state", "HSE06": 7.32, "DD-PBE0": 7.21, "r²SCAN": 8.32, "PBEsol": 7.73}, {"member": "F_O, S = 1/2", "note": "a small coupling of Zr is rough; the PAW file's error in its metal's a is large; never the lowest charge", "HSE06": -1.7, "DD-PBE0": -1.64, "r²SCAN": -2.64}, {"member": "H_i, S = 1/2", "note": "a small coupling of Zr is rough; the PAW file's error in its metal's a is large; never the lowest charge", "HSE06": -7.0, "DD-PBE0": -6.94, "r²SCAN": -6.45, "PBEsol": -5.69}, {"member": "La_Zr, S = 1/2", "note": "a small coupling of Zr is rough", "HSE06": 25.3, "DD-PBE0": 26.3, "r²SCAN": 19.3, "PBEsol": 14.6}, {"member": "P_Si, S = 1/2", "note": "a small coupling of Zr is rough; the PAW file's error in its metal's a is large; never the lowest charge", "HSE06": -1.4, "DD-PBE0": -1.33, "PBEsol": -1.49}, {"member": "Y_Zr, S = 1/2", "note": "a small coupling of Zr is rough", "HSE06": 32.0, "DD-PBE0": 32.5, "r²SCAN": 26.3, "PBEsol": 21.1}], "agreement": {"margin": 1.0, "all methods": {"on_each_member's_sign": {"agree": 6, "disagree": 0}, "on_each_pair's_order": {"agree": 14, "disagree": 0, "too_close_to_tell": 1}}, "DD-PBE0 against HSE06": {"on_each_member's_sign": {"agree": 6, "disagree": 0}, "on_each_pair's_order": {"agree": 14, "disagree": 0, "too_close_to_tell": 1}, "mean_difference": 0.263, "mean_absolute_difference_as_percent_of_the_mean_size": 2.4, "mean_absolute_difference_in_changes_between_members_as_percent_of_their_mean_size": 2.4}, "r²SCAN against HSE06": {"on_each_member's_sign": {"agree": 5, "disagree": 0}, "on_each_pair's_order": {"agree": 10, "disagree": 0}, "mean_difference": -2.22, "mean_absolute_difference_as_percent_of_the_mean_size": 19.4, "mean_absolute_difference_in_changes_between_members_as_percent_of_their_mean_size": 19.3}, "PBEsol against HSE06": {"on_each_member's_sign": {"agree": 5, "disagree": 0}, "on_each_pair's_order": {"agree": 10, "disagree": 0}, "mean_difference": -3.99, "mean_absolute_difference_as_percent_of_the_mean_size": 32.1, "mean_absolute_difference_in_changes_between_members_as_percent_of_their_mean_size": 33.9}}}, {"quantity": "the principal hyperfine coupling of ⁹¹Zr, for the shell and along the axis where it's largest in HSE06, in MHz", "methods_and_checks": ["These are calculated by DFT in VASP, in HSE06, a dielectric-dependent PBE0, r²SCAN and PBEsol, all at HSE06's static structure, with no spin–orbit coupling. Even in the hybrids, a small isotropic part can be off by tens of per cent or more for that reason, as each record's tests on radicals show. Each cell has one k-point. For the same spin density a coupling goes as 1/S. Against measured couplings, HSE06's median error in size was 7% for nuclei other than transition-metal guests' own, which passed our check, and 39% for those, which missed it: d³ and d⁵ ions were too small, and the d⁷ and d⁸ ions of Co, Ni and Cu too large."], "members": [{"member": "Al_Si, S = 1/2", "note": "a small coupling of Zr is rough; perhaps not the lowest state", "HSE06": 11.9, "DD-PBE0": 11.8, "r²SCAN": 10.7, "PBEsol": 9.11}, {"member": "F_O, S = 1/2", "note": "a small coupling of Zr is rough; the PAW file's error in its metal's a is large; never the lowest charge", "HSE06": 229.0, "DD-PBE0": 246.0, "r²SCAN": 226.0}, {"member": "H_i, S = 1/2", "note": "a small coupling of Zr is rough; the PAW file's error in its metal's a is large; never the lowest charge", "HSE06": 213.0, "DD-PBE0": 231.0, "r²SCAN": 213.0, "PBEsol": 139.0}, {"member": "La_Zr, S = 1/2", "note": "a small coupling of Zr is rough", "HSE06": -7.84, "DD-PBE0": -8.23, "r²SCAN": -6.58, "PBEsol": -5.73}, {"member": "P_Si, S = 1/2", "note": "a small coupling of Zr is rough; the PAW file's error in its metal's a is large; never the lowest charge", "HSE06": 218.0, "DD-PBE0": 237.0, "PBEsol": 128.0}, {"member": "Y_Zr, S = 1/2", "note": "a small coupling of Zr is rough", "HSE06": -9.54, "DD-PBE0": -9.92, "r²SCAN": -8.07, "PBEsol": -7.25}], "agreement": {"margin": 1.0, "all methods": {"on_each_member's_sign": {"agree": 6, "disagree": 0}, "on_each_pair's_order": {"agree": 14, "disagree": 1}}, "DD-PBE0 against HSE06": {"on_each_member's_sign": {"agree": 6, "disagree": 0}, "on_each_pair's_order": {"agree": 15, "disagree": 0}, "mean_difference": 8.85, "mean_absolute_difference_as_percent_of_the_mean_size": 8.0, "mean_absolute_difference_in_changes_between_members_as_percent_of_their_mean_size": 8.2}, "r²SCAN against HSE06": {"on_each_member's_sign": {"agree": 5, "disagree": 0}, "on_each_pair's_order": {"agree": 10, "disagree": 0}, "mean_difference": -0.294, "mean_absolute_difference_as_percent_of_the_mean_size": 1.5, "mean_absolute_difference_in_changes_between_members_as_percent_of_their_mean_size": 1.6}, "PBEsol against HSE06": {"on_each_member's_sign": {"agree": 5, "disagree": 0}, "on_each_pair's_order": {"agree": 9, "disagree": 1}, "mean_difference": -32.5, "mean_absolute_difference_as_percent_of_the_mean_size": 37.2, "mean_absolute_difference_in_changes_between_members_as_percent_of_their_mean_size": 38.6}}}]}